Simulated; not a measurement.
{"series": "Adsorption of pyrrole on monoclinic HfO₂(-111)", "what_changes": "how the surface is ended", "about": "These values are gathered from the members' own records, and the series may have further members that aren't given here. A pair of members is compared in the methods that have both. The methods disagree on it if two put it in opposite orders, each by more than any stated margin, and it's otherwise too close to tell if one is within that margin. Signs are counted likewise. A percentage is null where the mean size is within the margin. Agreement between methods doesn't show that they're right.", "quantities": [{"quantity": "adsorption energy, in eV", "methods_and_checks": ["Plane-wave PAW DFT, with one adsorbate in a periodic slab's cell. A learned potential proposed the poses, r²SCAN+rVV10 relaxed the best, and the other functionals took its lowest structure, which they relaxed again on metals and left as it was elsewhere, so another form may be lower in them. Each value is for the lowest structure found in which the adsorbate stays whole, counted from the clean slab and the free adsorbate, and is negative for binding. A member that reacted in every start, or in effect in its lowest structure, is missing. Reactions weren't searched for and no barrier was calculated, so a member with no remark on a lower product may be only metastable too. Members can also differ in their cell, as each one's coverage shows, and unlike surfaces in their slab's thickness and in how fully they're ended."], "members": [{"member": "bare monoclinic HfO₂(-111)", "note": "0.8 per nm²; C partly bonded to the surface's Hf at 2.94 Å, hydrogen-bonded", "r²SCAN+rVV10": -1.34, "rev-vdW-DF2": -1.11, "RPBE-D3": -1.06, "HSE06-D3": -1.34, "ωB97M-V": -1.39}, {"member": "fluorinated monoclinic HfO₂(-111), with 18.3 F per nm²", "note": "0.8 per nm²; C partly bonded to the surface's Hf at 3.06 Å, hydrogen-bonded, with 1 Hf–F bond of the slab opened; counted from a metastable form of the clean slab; its class is unchecked against measurements", "r²SCAN+rVV10": -0.81, "rev-vdW-DF2": -0.61, "RPBE-D3": -0.54, "HSE06-D3": -0.83, "ωB97M-V": -0.79}, {"member": "hydroxylated monoclinic HfO₂(-111), with 2.3 terminal OH and 2.3 bridging OH per nm²", "note": "0.8 per nm²; C bonded to the surface's Hf at 2.74 Å, hydrogen-bonded; its class is unchecked against measurements", "r²SCAN+rVV10": -1.09, "rev-vdW-DF2": -0.9, "RPBE-D3": -0.92, "HSE06-D3": -1.1, "ωB97M-V": -1.06}], "agreement": {"margin": 0.05, "all methods": {"on_each_member's_sign": {"agree": 3, "disagree": 0}, "on_each_pair's_order": {"agree": 3, "disagree": 0}}, "rev-vdW-DF2 against r²SCAN+rVV10": {"on_each_member's_sign": {"agree": 3, "disagree": 0}, "on_each_pair's_order": {"agree": 3, "disagree": 0}, "mean_difference": 0.207, "mean_absolute_difference_as_percent_of_the_mean_size": 19.1, "mean_absolute_difference_in_changes_between_members_as_percent_of_their_mean_size": 7.5}, "RPBE-D3 against r²SCAN+rVV10": {"on_each_member's_sign": {"agree": 3, "disagree": 0}, "on_each_pair's_order": {"agree": 3, "disagree": 0}, "mean_difference": 0.24, "mean_absolute_difference_as_percent_of_the_mean_size": 22.2, "mean_absolute_difference_in_changes_between_members_as_percent_of_their_mean_size": 20.8}, "HSE06-D3 against r²SCAN+rVV10": {"on_each_member's_sign": {"agree": 3, "disagree": 0}, "on_each_pair's_order": {"agree": 3, "disagree": 0}, "mean_difference": -0.01, "mean_absolute_difference_as_percent_of_the_mean_size": 0.9, "mean_absolute_difference_in_changes_between_members_as_percent_of_their_mean_size": 3.8}, "ωB97M-V against r²SCAN+rVV10": {"on_each_member's_sign": {"agree": 3, "disagree": 0}, "on_each_pair's_order": {"agree": 3, "disagree": 0}, "mean_difference": 0.0, "mean_absolute_difference_as_percent_of_the_mean_size": 3.1, "mean_absolute_difference_in_changes_between_members_as_percent_of_their_mean_size": 15.1}}}]}